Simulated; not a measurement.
{"reaction": "Ru(CH3)Cp(CO)2 + AlH3 → RuH(CH3)(CO)2 + AlH2Cp", "what": "Exchange of ligands in the gas: Cp on Ru changes places with H on the Al of AlH3.", "abbreviations": {"Cp": "cyclopentadienyl, C5H5"}, "about": "One reaction of two uncharged molecules in the gas. The first is a precursor for atomic layer or chemical vapour deposition, a fragment of one or the product of its earlier exchanges, and the other a co-reactant, etchant, by-product or radical that it may meet. Such reactions run where doses overlap, and are only analogues of those on a surface. The reaction was listed by rule, so the same pair may react faster in another way, and its molecules may never have been made. Each is taken as a monomer, though some, such as BH3 and many of Al's, dimerise. Formulas show which atoms are joined, and no multiple bonds.", "method": {"program": "PySCF 2.15.1, in Gaussian basis sets with density fitting. Elements beyond Kr have scalar-relativistic core potentials, and lighter ones no relativity.", "search": "The learned potential OrbMol-v2 searched each molecule's shapes, conformers and spins. It sought the path from random guesses with the bonds half made, and by drawing the free molecules together, and followed each saddle down on both sides. Isomers of one complex are taken to interconvert freely.", "structures": "The lowest few forms of each molecule and the lowest path's saddles were relaxed in ωB97X-D3(BJ), in def2-TZVP with def2-SVP on C and H. So were that path's intermediates, and the reactants' complex and the deepest one where the potential binds them by over 34 kJ/mol, in one whole spin. That functional also gave the harmonic vibrations (by finite differences), the dipoles, the Mayer bond orders and the Hirshfeld charges, whose free atoms are spherical, spin-restricted Hartree–Fock ones.", "energies": "Single points on those structures in def2-TZVPD, with no counterpoise correction. ωB97M-V is the main method, and each molecule has the spin that is lowest in it. Open shells are unrestricted, and so is a singlet saddle, pair's complex or molecule with a partly filled d shell, where ωB97X-D3(BJ) finds that lower. Those states were tested for stability only in that functional, from which the others start. The d⁰ molecules of Cr, Ru and Os were tested too, unless a doubt says otherwise, but are taken as open shells only where all four functionals prefer that by 8 kJ/mol or more, since exact exchange favours it. Other singlet molecules are restricted and untested. r²SCAN has no exact exchange, and usually puts barriers too low. Spin–orbit coupling is left out, but for the levels of free O, OH and halogen atoms, which are from separate first-order PBE0 runs in our DFT code.", "thermal_terms": "Ideal gases at 1 bar, of rigid rotors with unscaled harmonic vibrations, each in one conformer. The entropy of modes under about 100 cm⁻¹ is damped by Grimme's formula. All the methods share these terms.", "rates": "Transition-state theory from the free reactants over each saddle, with Eckart's tunnelling. That is in series with their meeting, as hard spheres 5 Å across, and with the products' parting, by detailed balance with such a meeting (or for a single product, with its falling apart at kT/h). They're forward rates, in the limit of high pressure, with any complex in a steady state. An error of 10 kJ/mol changes one eightfold at 300 °C. The shared entropies' error can be tenfold too, and isn't in the spread."}, "known_errors": ["Against measurements on small molecules, ωB97M-V missed three of our five marks. Its reaction enthalpies are off by 7 kJ/mol on average (8%) in 27 cases with no transition metal, which passed, and by 20 (24%) in 14 with one, which missed. Its 16 rates of abstraction are off threefold on average, which passed. Its 12 other rates are off twentyfold, and their changes between like cases by 106%, which missed. The worst are its only two of transition metals: Ti(NMe2)4 with NH3 is ten million times too slow, for no known reason, and Fe(CO)4 with H2, which changes spin, 20,000 times too fast. Its 20 activation energies are off by 7 kJ/mol (42%), which missed. In that order CCSD(T), which lacks that Ti case, is off by 6%, 16%, elevenfold, eightfold and 21%. Four more cases have no calculated rate. Nearly all the rates are of silanes and germanes, and none is of Mo, W, Ru, Rh or Ir, nor of an exchange between centres, a silylation, an addition to an oxo or a transfer of O.", "In 47 random cases with a rate, most of them small, a separate search from other random starts gave one over ten times higher in 1 (2%), by 300,000 times, and over ten times lower in 2.", "DFT refines only the potential's lowest saddle for a stage, unless that fails. "], "molecules": {"Ru(CH3)Cp(CO)2": {"spin": "singlet", "reacting_bonds": ["Ru–C 2.25 Å, order 0.38; summed over that group's 5 donor atoms, 1.84"], "charges_e": ["Ru +0.33"], "dipole_D": 3.07, "symmetry_number": 1}, "AlH3": {"spin": "singlet", "reacting_bonds": ["Al–H 1.59 Å, order 0.95"], "charges_e": ["Al +0.49"], "dipole_D": 0.0, "symmetry_number": 6}, "RuH(CH3)(CO)2": {"spin": "singlet", "reacting_bonds": ["Ru–H 1.54 Å, order 0.92"], "charges_e": ["Ru +0.38"], "dipole_D": 2.28, "symmetry_number": 1}, "AlH2Cp": {"spin": "singlet", "reacting_bonds": ["Al–C 2.23 Å, order 0.35; summed over that group's 5 donor atoms, 1.88"], "charges_e": ["Al +0.40"], "dipole_D": 1.88, "symmetry_number": 1}}, "reaction_enthalpy_at_298_K_kJ_mol": {"ωB97M-V": 146.0, "PW6B95-D3(BJ)": 135.2, "PBE0-D3(BJ)": 133.7, "r²SCAN-D4": 130.6, "range": "15.4 kJ/mol, 11% of their mean size", "signs": "agree"}, "of_which_zero_point_kJ_mol": -1.0, "reaction_entropy_at_298_K_J_mol_K": 63.0, "ωB97M-V_reaction_free_energy_at_1_bar_kJ_mol": {"100 °C": 122.5, "200 °C": 116.1, "300 °C": 109.7, "400 °C": 103.2}, "paths": [{"whole_spin": "singlet", "tries": 64, "path": "The lowest found. A lower one may exist.", "stages": [{"saddle_between": "the reactants' complex and an intermediate with both the old and the new bonds, by descents on the potential, whose saddle is like this one", "imaginary_mode_cm-1": "292i", "enthalpy_over_the_free_reactants_at_298_K_kJ_mol": {"ωB97M-V": 46.2, "PW6B95-D3(BJ)": 36.7, "PBE0-D3(BJ)": 38.8, "r²SCAN-D4": 35.8, "range": "10.4 kJ/mol, 26% of their mean size", "signs": "agree"}, "of_which_zero_point_kJ_mol": 6.1, "entropy_at_298_K_J_mol_K": -152.6, "parting": ["Ru–C 2.27 Å, order 0.31; summed over that group's 5 donor atoms, 1.24", "Al–H 1.60 Å, order 0.78"], "forming": ["Ru–H 2.36 Å, order 0.14", "Al–C 2.31 Å, order 0.33; summed over that group's 5 donor atoms, 0.41"], "other_bonds_between_the_two": ["Ru–Al 3.09 Å, order 0.14"], "charge_on_the_first_reactants_atoms_e": 0.23, "structure_Å": "Ru 0.00 0.00 0.00; C -1.59 -1.19 -0.66; H -1.46 -2.23 -0.33; H -2.54 -0.81 -0.24; H -1.69 -1.20 -1.76; C -1.06 0.67 1.97; H -2.03 1.17 1.89; C 0.17 1.31 2.34; H 0.31 2.38 2.48; C 1.17 0.33 2.45; H 2.11 0.43 3.00; C 0.55 -0.96 2.13; H 1.05 -1.93 2.20; C -0.83 -0.74 1.98; H -1.59 -1.51 1.86; C 1.04 -0.95 -1.22; O 1.67 -1.56 -1.95; C -0.50 1.20 -1.34; O -0.85 1.92 -2.15; Al 2.68 1.22 0.95; H 1.75 1.56 -0.31; H 3.05 2.49 1.83; H 3.69 0.01 0.81"}, {"saddle_between": "an intermediate with both the old and the new bonds and the products' complex, by descents in DFT", "imaginary_mode_cm-1": "178i", "enthalpy_over_the_free_reactants_at_298_K_kJ_mol": {"ωB97M-V": -6.3, "PW6B95-D3(BJ)": -14.2, "PBE0-D3(BJ)": -19.3, "r²SCAN-D4": -22.9, "range": "16.6 kJ/mol, 106% of their mean size", "signs": "agree"}, "of_which_zero_point_kJ_mol": 8.1, "entropy_at_298_K_J_mol_K": -139.3, "parting": ["Ru–C 3.23 Å, order 0.03", "Al–H 2.00 Å, order 0.22"], "forming": ["Ru–H 1.62 Å, order 0.68", "Al–C 2.22 Å, order 0.41; summed over that group's 5 donor atoms, 1.96"], "other_bonds_between_the_two": ["Ru–Al 2.48 Å, order 0.55", "Ru–H 1.70 Å, order 0.49"], "charge_on_the_first_reactants_atoms_e": 0.0, "structure_Å": "Ru 0.00 0.00 0.00; C -1.15 -0.02 -1.82; H -2.04 0.62 -1.73; H -1.52 -1.05 -1.93; H -0.62 0.25 -2.75; C -1.38 2.86 0.60; H -0.95 2.86 -0.40; C -2.68 2.40 0.96; H -3.40 1.95 0.27; C -2.84 2.58 2.36; H -3.71 2.28 2.94; C -1.66 3.16 2.87; H -1.45 3.36 3.92; C -0.74 3.31 1.80; H 0.27 3.71 1.87; C 1.61 0.18 -1.07; O 2.56 0.29 -1.68; C 0.66 -1.33 1.08; O 1.03 -2.23 1.70; Al -1.12 1.10 1.92; H -1.02 0.37 3.32; H -1.54 -0.18 0.70; H 0.71 0.89 1.15"}], "lowest_complexes_found": [{"what": "an intermediate with both the old and the new bonds", "enthalpy_over_the_free_reactants_at_298_K_kJ_mol": {"ωB97M-V": -67.5, "PW6B95-D3(BJ)": -68.7, "PBE0-D3(BJ)": -77.0, "r²SCAN-D4": -76.7, "range": "9.5 kJ/mol, 13% of their mean size", "signs": "agree"}, "entropy_at_298_K_J_mol_K": -146.8, "parting": ["Ru–C 2.55 Å, order 0.27; summed over that group's 5 donor atoms, 0.51", "Al–H 1.78 Å, order 0.48"], "forming": ["Ru–H 1.74 Å, order 0.44", "Al–C 2.02 Å, order 0.74; summed over that group's 5 donor atoms, 1.07"], "other_bonds_between_the_two": ["Ru–Al 2.44 Å, order 0.55", "Ru–H 1.75 Å, order 0.41"], "charge_on_the_first_reactants_atoms_e": -0.04}, {"what": "the reactants' complex", "enthalpy_over_the_free_reactants_at_298_K_kJ_mol": {"ωB97M-V": -49.7, "PW6B95-D3(BJ)": -50.9, "PBE0-D3(BJ)": -49.7, "r²SCAN-D4": -45.2, "range": "5.7 kJ/mol, 12% of their mean size", "signs": "agree"}, "entropy_at_298_K_J_mol_K": -149.3, "parting": ["Ru–C 2.22 Å, order 0.43; summed over that group's 5 donor atoms, 2.06", "Al–H 1.60 Å, order 0.94"], "forming": ["Ru–H 3.45 Å, order 0.00", "Al–C 3.08 Å, order 0.06; summed over that group's 5 donor atoms, 0.08"], "other_bonds_between_the_two": ["Ru–Al 2.83 Å, order 0.26"], "charge_on_the_first_reactants_atoms_e": 0.35}]}], "rates": {"°C": [100, 200, 300, 400], "log10_rate_constant_cm3_per_molecule_and_s": {"ωB97M-V": [-26.7, -22.3, -19.5, -17.8], "PW6B95-D3(BJ)": [-25.2, -21.1, -18.5, -17.0], "PBE0-D3(BJ)": [-25.0, -21.0, -18.4, -17.1], "r²SCAN-D4": [-24.5, -20.6, -18.1, -16.8], "range": [2.2, 1.7, 1.4, 1.0]}, "ωB97M-V_log10_chance_per_collision": [-17.3, -13.0, -10.2, -8.5], "ωB97M-V_limited_at_300_°C_by": "the products' parting, so this is only a ceiling, and the need to line up can make the real rate far lower", "ωB97M-V_tunnelling_factor_at_the_highest_saddle": [1.0, 1.0, 1.0, 1.0]}, "run_times": ["search over shapes, conformers and spins, with the learned potential OrbMol-v2, 4 runs (4 to 19 atoms): 13 to 166 s each on 4 vCPUs (AMD EPYC, Intel Xeon).", "ωB97X-D3(BJ) relaxations and vibrations, and single points in four functionals, in PySCF, 2 runs (10 to 19 atoms): 427 to 2,860 s each on 8 vCPUs (AMD EPYC).", "ωB97X-D3(BJ) relaxations and vibrations, and single points in four functionals, in PySCF, 2 runs (4 to 13 atoms): 15 to 369 s each on 4 vCPUs (AMD EPYC, Intel Xeon).", "search for a reaction's path, with the learned potential OrbMol-v2 (23 atoms): 1,433 s on 16 vCPUs (AMD EPYC).", "ωB97X-D3(BJ) saddle search and vibrations, and single points in four functionals, in PySCF, 2 runs (23 atoms): 3,062 to 5,777 s each on 16 vCPUs (AMD EPYC, Intel Xeon).", "ωB97X-D3(BJ) relaxation of a complex, its vibrations, and single points in four functionals, in PySCF, 2 runs (23 atoms): 1,979 to 2,811 s each on 16 vCPUs (AMD EPYC)."]}